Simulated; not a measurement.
{"series": "Pairs of O on a site of N with a defect between the sites in wurtzite AlN, at the charge 0", "what_changes": "the partner", "about": "These values are gathered from the members' own records, and the series may have further members that aren't given here. A pair of members is compared in the methods that have both. The methods disagree on it if two put it in opposite orders, each by more than any stated margin, and it's otherwise too close to tell if one is within that margin. Signs are counted likewise. A percentage is null where the mean size is within the margin. Agreement between methods doesn't show that they're right.", "quantities": [{"quantity": "the relaxation volume, in Å³", "methods_and_checks": ["Plane-wave PAW DFT, from supercells' stresses, with each method on its own lattice. Against measurements, and as a share of their mean size, HSE06 missed the volumes of 12 dopants in Si, Ge, GaAs and diamond by 20% on average, the pressure shifts of 16 levels in Si, Ge, GaAs and InP by 19%, and the traceless dipoles of 6 defects in Si and diamond by 26%, with every clear sign right. Most of those levels' shifts are largely the band's own. No other host was checked, and so no oxide or nitride."], "members": [{"member": "an interstitial H", "HSE06": 2.3, "DD-r²SCAN": 2.2, "r²SCAN": 2.4}, {"member": "an interstitial N", "HSE06": 9.3, "DD-r²SCAN": 9.2, "r²SCAN": 9.4}], "agreement": {"margin": 0.7, "all methods": {"on_each_member's_sign": {"agree": 2, "disagree": 0}, "on_each_pair's_order": {"agree": 1, "disagree": 0}}, "DD-r²SCAN against HSE06": {"on_each_member's_sign": {"agree": 2, "disagree": 0}, "on_each_pair's_order": {"agree": 1, "disagree": 0}, "mean_difference": -0.1, "mean_absolute_difference_as_percent_of_the_mean_size": 1.7, "mean_absolute_difference_in_changes_between_members_as_percent_of_their_mean_size": 0.0}, "r²SCAN against HSE06": {"on_each_member's_sign": {"agree": 2, "disagree": 0}, "on_each_pair's_order": {"agree": 1, "disagree": 0}, "mean_difference": 0.1, "mean_absolute_difference_as_percent_of_the_mean_size": 1.7, "mean_absolute_difference_in_changes_between_members_as_percent_of_their_mean_size": 0.0}}}]}